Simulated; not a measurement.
{"property": "energy of slip along a plane", "host": "NiSi2", "host_structure": "fluorite-type", "slip": "slip by 1/2[1 -1 0] on (1 1 1)", "condition": "+2% of biaxial strain", "series": ["The slip by 1/2[1 -1 0] on (1 1 1) in fluorite-type NiSi2, by biaxial strain"], "definition": "It's the generalised stacking-fault energy: the excess over the perfect crystal, for each unit of area, as the crystal above a plane slips on that below. Its highest value is the unstable fault energy, and isn't a dislocation's Peierls barrier. On the straight path the atoms and the cell relax only along the normal. Its second half mirrors its first. On the free path they also relax sideways, at right angles to the vector. No atom relaxes along the vector, and the plane keeps its smallest cell, so a lower route may exist. Where the plane has unlike gaps between its layers of atoms, the curve is for one of them, which the structure shows. The strain lies in the fault's plane, and the crystal is free along the normal.", "method": "r²SCAN, with plane waves and PAW, in a leaning periodic cell of 21 atoms with no vacuum, and one slip plane in its 21 Å. The learned potential PET-MAD mapped 143 shifts, up to 1.3 Å to either side of the straight path, in the unstrained neutral crystal. Its lowest route gave the free path's starts. The plane waves faded out smoothly about a cutoff of 480 eV, with Gaussian smearing of 0.2 eV, and energies are taken to zero width. It was relaxed on 15×15×3 k-points, and its energy is on 21×21×4. The DFT code's search for lower electronic states ran on each final structure, and included magnetic ones. PBEsol, RPBE and LDA repeated the highest points as single points on r²SCAN's structures, at 360, 360 and 360 eV. The structures were scaled by 1.001 for PBEsol, 1.017 for RPBE and 0.993 for LDA, which brings the pure host to that functional's own volume. There is no spin–orbit coupling, and no vibration or temperature. Neighbours are listed out to 2.85 Å, or to 1.22 times the nearest one's distance if that is more.", "known_errors": "The energy of slip hasn't been checked against measurements. Cells half as long again moved six curves' tops by 0.3% on average. A search on a wider grid, with about four times the points, found no lower unbroken path for any of 20 curves drawn at random. The effect of strain or of carriers hasn't been checked against measurements.", "geometry_r2SCAN": {"vector_in_the_printed_cells_ang": [1.942, -3.364, 0.0], "its_length_ang": 3.885, "gap_between_the_atomic_planes_ang": 1.582}, "straight_path": {"highest_energy_mJ_per_m2": {"r2SCAN": 1097, "PBEsol": 1163, "RPBE": 971, "LDA": 1183}, "agreement": "The methods agree on the sign. They span 212, or 19% of their mean size.", "its_share_of_the_vector": 0.5, "steepest_slope_r2SCAN_GPa": 13.01, "curve_r2SCAN": {"share_of_the_vector": [0.071, 0.143, 0.214, 0.286, 0.357, 0.429, 0.5], "energy_mJ_per_m2": [67.7, 278, 610, 920, 1052, 1089, 1097], "restoring_stress_GPa": [4.92, 10.09, 13.02, 8.19, 2.52, 0.61, 0.0], "expansion_along_the_normal_ang": [-0.01, -0.01, 0.03, 0.19, 0.37, 0.45, 0.48], "shortest_distance_across_the_plane_ang": ["Ni–Si 2.35", "Ni–Si 2.42", "Si–Si 2.35", "Si–Si 2.35", "Si–Si 2.40", "Si–Si 2.42", "Si–Si 2.42"]}, "at_the_highest_point_r2SCAN": {"on_the_coarser_mesh_mJ_per_m2": 1100, "nearest_inequivalent_atoms": [{"element": "Ni", "height_ang": -4.85, "neighbours_ang": "1 Si at 2.319, 6 Si at 2.360, 1 Si at 2.389", "bader_charge_e": -0.89}, {"element": "Si", "height_ang": -4.11, "neighbours_ang": "1 Ni at 2.249, 3 Ni at 2.362, 3 Si at 2.680, 3 Si at 2.784", "bader_charge_e": 0.52}, {"element": "Si", "height_ang": -2.46, "neighbours_ang": "3 Ni at 2.322, 1 Ni at 2.389, 3 Si at 2.639, 3 Si at 2.784", "bader_charge_e": 0.5}, {"element": "Ni", "height_ang": -1.86, "neighbours_ang": "1 Si at 2.249, 3 Si at 2.322, 3 Si at 2.378", "bader_charge_e": -0.81}, {"element": "Si", "height_ang": -1.07, "neighbours_ang": "3 Ni at 2.378, 1 Si at 2.422, 3 Si at 2.639", "bader_charge_e": 0.22}], "cell_ang": [[3.885, 0.0, 0.0], [1.942, 3.364, 0.0], [-0.971, -0.561, 21.964]], "atoms_ang": ["Si 0.000 0.000 0.614", "Ni 1.942 1.121 1.360", "Si 3.885 2.243 2.099", "Si 1.942 1.121 3.690", "Ni 3.885 2.243 4.418", "Si 0.000 0.000 5.158", "Si 3.885 2.243 6.807", "Ni 0.000 0.000 7.407", "Si 1.942 1.121 8.198", "Si 2.914 1.682 10.345", "Ni 4.856 2.804 11.136", "Si 0.971 0.561 11.736", "Si 4.856 2.804 13.386", "Ni 0.971 0.561 14.125", "Si 2.914 1.682 14.853", "Si 0.971 0.561 16.444", "Ni 2.914 1.682 17.183", "Si 4.856 2.804 17.930", "Si 2.914 1.682 19.508", "Ni 4.856 2.804 20.254", "Si 0.971 0.561 20.999"]}}, "free_path": {"highest_energy_mJ_per_m2": {"r2SCAN": 743, "PBEsol": 866, "RPBE": 684, "LDA": 872}, "agreement": "The methods agree on the sign. They span 188, or 24% of their mean size.", "its_share_of_the_vector": 0.29, "curve_r2SCAN": {"share_of_the_vector": [0.071, 0.143, 0.214, 0.286, 0.357, 0.429, 0.5, 0.571, 0.643, 0.714, 0.786, 0.857, 0.929], "energy_mJ_per_m2": [67.2, 272, 597, 743, 656, 588, 564, 588, 656, 743, 597, 272, 67.2], "restoring_stress_GPa": [4.86, 9.81, 12.69, -2.48, -3.03, -1.72, 0.0, 1.72, 3.03, 2.48, -12.69, -9.81, -4.86], "expansion_along_the_normal_ang": [-0.01, -0.01, 0.03, 0.45, 0.56, 0.6, 0.61, 0.6, 0.56, 0.45, 0.03, -0.01, -0.01], "move_to_the_side_ang": [-0.01, -0.02, -0.11, -0.8, -1.0, -1.09, -1.12, -1.09, -1.0, -0.8, -0.11, -0.02, -0.01], "shortest_distance_across_the_plane_ang": ["Si–Ni 2.35", "Si–Ni 2.41", "Si–Si 2.36", "Si–Si 2.35", "Si–Si 2.35", "Si–Si 2.35", "Si–Si 2.34", "Si–Si 2.35", "Si–Si 2.35", "Si–Si 2.35", "Si–Si 2.36", "Si–Ni 2.41", "Si–Ni 2.35"]}, "at_the_highest_point_r2SCAN": {"on_the_coarser_mesh_mJ_per_m2": 747, "nearest_inequivalent_atoms": [{"element": "Ni", "height_ang": -4.84, "neighbours_ang": "1 Si at 2.321, 6 Si at 2.359, 1 Si at 2.386", "bader_charge_e": -0.89}, {"element": "Si", "height_ang": -2.45, "neighbours_ang": "2 Ni at 2.319, 1 Ni at 2.328, 1 Ni at 2.386, 2 Si at 2.625, 1 Si at 2.630, 2 Si at 2.779, 1 Si at 2.799", "bader_charge_e": 0.51}, {"element": "Ni", "height_ang": -1.85, "neighbours_ang": "1 Si at 2.253, 2 Si at 2.319, 1 Si at 2.328, 1 Si at 2.360, 2 Si at 2.376", "bader_charge_e": -0.82}, {"element": "Si", "height_ang": -1.08, "neighbours_ang": "1 Si at 2.353, 1 Ni at 2.360, 2 Ni at 2.376, 2 Si at 2.625, 1 Si at 2.630", "bader_charge_e": 0.23}, {"element": "Si", "height_ang": 4.1, "neighbours_ang": "1 Ni at 2.253, 3 Ni at 2.360, 3 Si at 2.678, 2 Si at 2.778, 1 Si at 2.802", "bader_charge_e": 0.52}], "cell_ang": [[3.885, 0.0, 0.0], [1.942, 3.364, 0.0], [-2.084, -0.242, 21.937]], "atoms_ang": ["Si 2.227 3.528 0.588", "Ni 2.227 1.286 1.336", "Si 4.169 2.407 2.074", "Si 2.225 1.285 3.665", "Ni 4.168 2.406 4.394", "Si 2.225 3.527 5.128", "Si 4.153 2.398 6.781", "Ni 2.216 3.522 7.381", "Si 2.207 1.274 8.148", "Si 2.109 2.179 10.318", "Ni 2.100 -0.069 11.085", "Si 0.163 1.055 11.685", "Si 2.088 -0.076 13.338", "Ni 0.146 1.045 14.072", "Si 2.088 2.167 14.801", "Si 0.145 1.045 16.392", "Ni 2.087 2.166 17.129", "Si 2.087 -0.077 17.878", "Si 2.086 2.166 19.455", "Ni 2.086 -0.077 20.201", "Si 0.143 1.044 20.947"]}}, "perfect_crystal_r2SCAN": {"space_group": "Fm-3m (225)", "unstrained_cell_to_which_the_indices_refer": {"a_ang": 5.386, "b_ang": 5.386, "c_ang": 5.386, "alpha": 90.0, "beta": 90.0, "gamma": 90.0}, "bulk_modulus_at_fixed_shape_and_sites_GPa": 162, "stress_xx_yy_zz_GPa_tension_positive": [5.9, 5.9, 0.0], "atoms": [{"element": "Si", "neighbours_ang": "1 Ni at 2.326, 3 Ni at 2.363, 3 Si at 2.691, 3 Si at 2.745", "bader_charge_e": 0.44}, {"element": "Ni", "neighbours_ang": "2 Si at 2.326, 6 Si at 2.363", "bader_charge_e": -0.88}]}, "run_times": ["r²SCAN relaxation of the perfect crystal, in the DFT code (3 atoms): 17 s on 8 vCPUs (AMD EPYC).", "a search of paths of slip on the learned potential PET-MAD (12 atoms): 30 s on 16 vCPUs (Intel Xeon).", "r²SCAN single points of the perfect crystal, in the DFT code (21 atoms): 676 s on 8 vCPUs (AMD EPYC 9755).", "r²SCAN relaxations and single points along a slip, in the DFT code, 2 runs (21 atoms): 2,116 to 8,857 s each on 16 vCPUs (Intel Xeon Platinum 8488C).", "r²SCAN relaxations and single points along a slip, in the DFT code, in which at least one calculation stopped for want of memory (21 atoms): 24,549 s on 16 vCPUs (Intel Xeon Platinum 8488C).", "PBEsol search for the perfect crystal's volume, in the DFT code (3 atoms): 7 s on 8 vCPUs (AMD EPYC).", "PBEsol single points on r²SCAN's structures, in the DFT code (21 atoms): 29 s on one H100.", "RPBE search for the perfect crystal's volume, in the DFT code (3 atoms): 8 s on 8 vCPUs (AMD EPYC).", "RPBE single points on r²SCAN's structures, in the DFT code (21 atoms): 38 s on one H100.", "LDA search for the perfect crystal's volume, in the DFT code (3 atoms): 5 s on 8 vCPUs (AMD EPYC).", "LDA single points on r²SCAN's structures, in the DFT code (21 atoms): 29 s on one H100."]}